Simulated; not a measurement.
{"title": "Ordered monolayers of R–PO(OH)₂ (R = 1H,1H,2H,2H-perfluorodecyl) on bare hexagonal La₂O₃(0001)", "method": "Plane-wave PAW DFT in VASP 6.6.1, at 0 K with no vibrations. rev-vdW-DF2 relaxed the structures, and r²SCAN+rVV10, optB88-vdW and BEEF-vdW are single points on those. The three vdW-DFs use VASP's recommended PAW datasets at 500 eV, and r²SCAN+rVV10 harder ones at 600 eV. The single points have real-space projectors, a dipole correction and on a metal a finer mesh of k-points than the relaxations. Smearing is Gaussian, of 0.15 eV on a metal and otherwise 0.03, and energies are extrapolated to none. At each density, rigid molecules with extended chains were packed from random starts, the learned potential PET-MAD-S with D3 relaxed and varied the best of those, and DFT relaxed the lowest few. The free molecule is the lowest of up to four conformers, with its chain extended. A second search on the potential began from the lowest arrangements of the heads and their protons that it had found with ethyl tails.", "known_errors": "This kind of calculation missed our marks against measured monolayers, each of which was compared at its measured density, or else at the one with the lowest energy per molecule. For 33 layers the change of work function was off by 0.5 to 0.6 eV (69 to 87%, by the functional), mostly too negative, which is about as poor as guessing one value. Only 8 of those were measured from a clean face, and there rev-vdW-DF2 was off by 0.4 eV (56%). The tilts of 22 were off by 23° (109%), mostly too large. The thicknesses of 13 were off by 18%, and the densities of 18 by 19%, both mostly too small. The energies are unchecked. A second, harder search of 55 random layers found a packing over 0.1 eV lower for 3 of them, by up to 0.3 eV (16%). It moved their changes of work function, which depend strongly on the packing, by about 0.14 eV (12%) on average, and by up to 1.6 eV. Finer k-points moved 16 layers' energies by at most 0.02 eV (0.3% on average). The layer is a perfect crystal with at most three molecules in its cell, on a flat face. So small a cell can space the heads unevenly, which overstates a layer's crowding. A real layer has disordered chains, domains and pinholes, and may rebuild the face, as thiolates do on Cu, Ag and Au by binding adatoms. The search started from the stated form of the head, with acidic protons free to move, so another form may be lower. No barrier to forming the layer, or to its falling apart, was calculated. The energies leave out the entropy that a gas loses on binding, and any solvent, so they don't by themselves say which density forms. ", "face": {"name": "bare hexagonal La₂O₃(0001)", "made": "The slab was cut from the bulk crystal, with 2 layers of five planes, of which the lowest is held. Its back is bare and relaxed. It keeps the lattice constants of r²SCAN+rVV10, and was relaxed again in each layer's own cell."}, "molecule": {"formula": "C₁₀H₆F₁₇O₃P", "smiles": "OP(=O)(O)CCC(F)(F)C(F)(F)C(F)(F)C(F)(F)C(F)(F)C(F)(F)C(F)(F)C(F)(F)F", "R": "1H,1H,2H,2H-perfluorodecyl"}, "equation": "R–PO(OH)₂ → RPO₃H* + H*", "notation": "* marks what is on the face, and a negative energy is downhill from the clean face and the gas. The H* is on one of the face's anions. A tilt is from the face's normal, and the thickness runs from the clean face's highest atom to each molecule's highest, both other than H, and is averaged over the cell's molecules. The change of work function is that of the vacuum level over the face, against that under the slab. It leaves out band bending.", "layers": [{"molecules_per_nm²": 3.74, "area_per_molecule_Å²": 26.7, "molecules_in_the_cell": 2, "k_points": "2×3", "energy_of_the_equation_per_molecule_eV": {"rev-vdW-DF2": -4.06, "r²SCAN+rVV10": -4.62, "optB88-vdW": -4.67, "BEEF-vdW": -3.68}, "energy_per_area_in_rev-vdW-DF2_eV_per_nm²": -15.2, "change_of_work_function_eV": {"rev-vdW-DF2": 1.83, "r²SCAN+rVV10": 1.96, "optB88-vdW": 1.85, "BEEF-vdW": 1.99}, "tilt_of_each_tail_degrees": [9, 12], "thickness_Å": 16.1, "gauche_bonds_within_the_cell's_tails": 0, "each_molecule's_bonds_to_the_face_Å": ["O–La 2.52, O–La 2.52, O–La 2.53, O–La 2.67, O–La 2.73", "O–La 2.58, O–La 2.59, O–La 2.60, O–La 2.65, O–La 2.68, O–La 2.70, O–La 2.78"], "packings_relaxed_with_the_potential": 480, "DFT's_other_packings_above_it_eV_per_molecule": [0.03], "notes_on_the_results": {"doubts": ["Protons moved as it relaxed. In each cell the molecules have given 4 to the face, where by the equation they give 2. The values are of the relaxed structure.", "One of the face's La has moved by 1.4 Å under the layer, and the values include that change of the face."]}}, {"molecules_per_nm²": 2.99, "area_per_molecule_Å²": 33.4, "molecules_in_the_cell": 2, "k_points": "2×3", "energy_of_the_equation_per_molecule_eV": {"rev-vdW-DF2": -4.23, "r²SCAN+rVV10": -4.78, "optB88-vdW": -4.84, "BEEF-vdW": -3.95}, "energy_per_area_in_rev-vdW-DF2_eV_per_nm²": -12.7, "change_of_work_function_eV": {"rev-vdW-DF2": 1.19, "r²SCAN+rVV10": 1.3, "optB88-vdW": 1.21, "BEEF-vdW": 1.33}, "tilt_of_each_tail_degrees": [39, 44], "thickness_Å": 13.3, "gauche_bonds_within_the_cell's_tails": 0, "each_molecule's_bonds_to_the_face_Å": ["O–La 2.50, O–La 2.51, O–La 2.65, O–La 2.75, O–La 2.82, O–La 2.88, O–La 3.05", "O–La 2.54, O–La 2.58, O–La 2.59, O–La 2.61, O–La 2.69, O–La 2.72, O–La 3.17"], "packings_relaxed_with_the_potential": 461, "DFT's_other_packings_above_it_eV_per_molecule": [0.31], "notes_on_the_results": {"doubts": ["Protons moved as it relaxed. In each cell the molecules have given 4 to the face, where by the equation they give 2. The values are of the relaxed structure.", "One of the face's La has moved by 1.2 Å under the layer, and the values include that change of the face."]}}, {"molecules_per_nm²": 2.49, "area_per_molecule_Å²": 40.1, "molecules_in_the_cell": 1, "k_points": "3×3", "energy_of_the_equation_per_molecule_eV": {"rev-vdW-DF2": -4.19, "r²SCAN+rVV10": -4.7, "optB88-vdW": -4.79, "BEEF-vdW": -3.99}, "energy_per_area_in_rev-vdW-DF2_eV_per_nm²": -10.5, "change_of_work_function_eV": {"rev-vdW-DF2": -0.31, "r²SCAN+rVV10": -0.22, "optB88-vdW": -0.3, "BEEF-vdW": -0.18}, "tilt_of_each_tail_degrees": [52], "thickness_Å": 12.1, "gauche_bonds_within_the_cell's_tails": 0, "each_molecule's_bonds_to_the_face_Å": ["O–La 2.65, O–La 2.67, O–La 2.67, O–La 2.68, O–La 2.71, O–La 2.71"], "packings_relaxed_with_the_potential": 210, "DFT's_other_packings_above_it_eV_per_molecule": [0.0, 0.01], "notes_on_the_results": {"doubts": ["Protons moved as it relaxed. In each cell the molecules have given 2 to the face, where by the equation they give 1. The values are of the relaxed structure.", "One of the face's O has moved by 1.2 Å under the layer, and the values include that change of the face."]}}], "between_the_densities": {"molecules_per_nm²_with_the_lowest_energy_per_molecule": {"rev-vdW-DF2": 2.99, "r²SCAN+rVV10": 2.99, "optB88-vdW": 2.99, "BEEF-vdW": 2.49}, "one_density_is_within_0.05_eV_of_the_lowest_in_every_method": true, "energy_of_each_added_molecule_eV": {"from 2.49 to 2.99 per nm²": {"rev-vdW-DF2": -4.4, "r²SCAN+rVV10": -5.2, "optB88-vdW": -5.1, "BEEF-vdW": -3.8}, "from 2.99 to 3.74 per nm²": {"rev-vdW-DF2": -3.3, "r²SCAN+rVV10": -4.0, "optB88-vdW": -4.0, "BEEF-vdW": -2.6}}, "note": "An added molecule's energy is a small difference between two layers, which magnifies their errors several times."}, "structure_of_one_layer": {"molecules_per_nm²": 2.99, "cell_Å": [[-9.822, 3.402, 0.0], [0.0, -6.805, 0.0], [0.0, 0.0, 48.0]], "atoms_Å": ["O -3.93 -2.27 1.00 held", "La -5.89 -1.14 1.60 held", "O -3.93 0.00 3.11 held", "La -3.93 -2.27 4.59 held", "O -5.90 -1.14 5.24 held", "O -3.96 -2.20 7.13", "La -5.91 -1.08 7.74", "O 0.18 -0.26 8.95", "La -3.80 -2.16 10.86", "O -6.17 -1.52 10.38", "O -5.89 1.13 1.00 held", "La -7.86 2.27 1.60 held", "O -5.90 -3.40 3.11 held", "La -5.90 1.13 4.59 held", "O -7.86 2.27 5.24 held", "O -5.87 1.09 6.98", "La -7.84 2.26 7.63", "O -2.31 -3.56 9.40", "La -6.00 0.97 10.64", "O -8.02 2.41 11.77", "O -0.00 -2.27 1.00 held", "La -1.97 -1.14 1.60 held", "O -0.00 0.00 3.11 held", "La -0.00 -2.27 4.59 held", "O -1.97 -1.14 5.24 held", "O -0.10 -2.34 7.08", "La -1.97 -1.12 7.76", "O -5.87 -3.78 9.14", "La -0.06 -2.37 10.60", "O -1.87 -0.94 10.53", "O -1.97 -5.67 1.00 held", "La -3.93 -4.54 1.60 held", "O -1.97 -3.40 3.11 held", "La -1.97 -5.67 4.59 held", "O -3.93 -4.54 5.24 held", "O -1.91 -5.70 7.08", "La -3.90 -4.55 7.71", "O -7.92 0.52 9.28", "La -2.23 -5.54 11.03", "O -4.35 -4.38 11.73", "O -7.86 -2.27 1.00 held", "La -0.00 -4.54 1.60 held", "O -7.86 0.00 3.11 held", "La -7.86 -2.27 4.59 held", "O -0.00 -4.54 5.24 held", "O -7.84 -2.19 7.06", "La 0.02 -4.57 7.77", "O -4.10 0.35 9.35", "La -7.91 -1.95 11.85", "O 0.09 -4.92 10.45", "O -6.49 0.02 12.92", "P -5.24 -0.78 13.39", "O -5.52 -2.28 13.17", "O -4.01 -0.33 12.55", "C -5.00 -0.47 15.15", "C -4.77 1.00 15.52", "C -4.97 1.18 17.02", "F -4.18 0.29 17.71", "F -6.28 0.90 17.35", "C -4.63 2.62 17.54", "F -3.41 2.98 17.02", "F -5.57 3.48 17.03", "C -4.56 2.77 19.10", "F -3.51 2.02 19.54", "F -5.72 2.27 19.63", "C -4.38 4.24 19.61", "F -3.30 4.79 18.98", "F -5.50 4.95 19.28", "C -4.14 4.36 21.16", "F -5.22 3.84 21.81", "F -3.03 3.63 21.48", "C -3.90 5.82 21.68", "F -4.86 6.65 21.18", "F -2.68 6.24 21.24", "C -3.94 5.94 23.24", "F -5.24 5.89 23.66", "F -3.26 4.89 23.81", "C -3.31 7.26 23.80", "F -1.97 7.27 23.63", "F -3.85 8.33 23.19", "F -3.58 7.33 25.13", "H -7.99 1.90 12.61", "H -4.16 -1.10 15.50", "H -5.91 -0.86 15.63", "H -5.49 1.66 15.01", "H -3.75 1.31 15.25", "O -11.63 0.20 12.35", "P -10.61 -0.46 13.33", "O -10.74 -1.99 13.27", "O -9.19 -0.01 12.86", "C -10.87 0.21 14.98", "C -10.12 1.53 15.20", "C -10.49 2.11 16.55", "F -10.48 1.12 17.51", "F -11.78 2.62 16.51", "C -9.55 3.24 17.07", "F -8.35 2.67 17.38", "F -9.33 4.13 16.04", "C -10.11 4.03 18.31", "F -10.72 3.15 19.14", "F -11.04 4.92 17.84", "C -9.03 4.82 19.12", "F -8.15 3.94 19.67", "F -8.37 5.63 18.23", "C -9.61 5.70 20.30", "F -10.47 6.63 19.79", "F -10.30 4.87 21.13", "C -8.52 6.45 21.14", "F -7.64 7.06 20.30", "F -7.85 5.53 21.90", "C -9.12 7.55 22.09", "F -9.50 8.61 21.34", "F -10.21 7.05 22.74", "C -8.13 8.08 23.17", "F -7.89 7.15 24.12", "F -6.95 8.44 22.61", "F -8.67 9.17 23.76", "H -6.12 -2.96 9.69", "H -10.55 -0.55 15.71", "H -11.96 0.35 15.11", "H -10.37 2.29 14.44", "H -9.03 1.35 15.18", "H 0.15 -6.35 9.67", "H -4.59 -4.11 12.64"]}, "run_times": ["rev-vdW-DF2 relaxation of a molecule in VASP, with the learned potential PET-MAD-S choosing the steps, 3 runs (37 atoms): 749 to 2,086 s each on 32 vCPUs (AMD EPYC).", "single points of a molecule in VASP, in rev-vdW-DF2, optB88-vdW, BEEF-vdW (37 atoms): 1,159 s on 32 vCPUs (AMD EPYC).", "single points of a molecule in VASP, in r²SCAN+rVV10 (37 atoms): 684 s on 32 vCPUs (AMD EPYC).", "search over packings with the learned potential PET-MAD-S and D3, 22 runs (66 to 124 atoms): 619 to 2,152 s each on 32 vCPUs (AMD EPYC, Intel Xeon).", "rev-vdW-DF2 relaxation in VASP, with the learned potential PET-MAD-S choosing the steps, 7 runs (67 to 124 atoms): 1,417 to 10,253 s each on 32 vCPUs (AMD EPYC, Intel Xeon).", "rev-vdW-DF2 relaxation in VASP, with the learned potential PET-MAD-S choosing the steps, 6 runs (30 to 50 atoms): 948 to 5,792 s each on 16 vCPUs (AMD EPYC, Intel Xeon).", "single points in VASP, in rev-vdW-DF2, optB88-vdW, BEEF-vdW, 3 runs (67 to 124 atoms): 1,351 to 2,317 s each on 32 vCPUs (AMD EPYC).", "single points in VASP, in r²SCAN+rVV10, 6 runs (30 to 124 atoms): 832 to 6,115 s each on 32 vCPUs (AMD EPYC, Intel Xeon).", "single points in VASP, in rev-vdW-DF2, with spin, 3 runs (67 to 124 atoms): 685 to 2,581 s each on 32 vCPUs (AMD EPYC, Intel Xeon).", "single points in VASP, in rev-vdW-DF2, optB88-vdW, BEEF-vdW, 3 runs (30 to 50 atoms): 1,769 to 3,701 s each on 16 vCPUs (AMD EPYC, Intel Xeon).", "search over packings with the learned potential PET-MAD-S and D3, 11 runs (43 to 67 atoms): 183 to 577 s each on 16 vCPUs (AMD EPYC)."]}